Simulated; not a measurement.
{"property": "nucleation of a metal on a surface: a small cluster, flat against heaped", "metal": "W", "atoms": 4, "substrate": "hydroxylated monoclinic HfO₂(-111), with 2.3 terminal OH and 2.3 bridging OH per nm²", "series": ["W clusters on hydroxylated monoclinic HfO₂(-111), with 2.3 terminal OH and 2.3 bridging OH per nm², by the number of atoms", "Clusters of 4 atoms on hydroxylated monoclinic HfO₂(-111), with 2.3 terminal OH and 2.3 bridging OH per nm², by the metal", "Clusters of 4 W atoms, by the substrate"], "slab": "The slab was cut from the bulk crystal, with 3 trilayers, of which the lowest is held. Water was split on it, at places that were sought with the learned potential PET-MAD and ranked in r²SCAN+rVV10. Its back has the same ending, which is held too. Its cell has 126 atoms. A terminal OH can lean over to bridge two Hf at almost no change of energy, so an adsorbate can move it. On the like face of ZrO₂ every OH is bridging.", "method": "Plane-wave PAW DFT, with a dipole correction, a 2×2 k-mesh and 0.03 eV of Gaussian smearing, from which the energies are extrapolated to none. r²SCAN+rVV10 (cutoff 570 eV) chose the structures. PBEsol (510 eV) and rev-vdW-DF2 (510 eV) relaxed those again wherever they give a value, with no wider search. All are on r²SCAN+rVV10's lattice. HSE06+D3(BJ) (510 eV) gives single points on r²SCAN+rVV10's structures. In the DFT code each final energy had a search for lower electronic states with collinear spins, which doesn't try every magnetic order. There is no spin–orbit, zero-point or thermal term, and no vibrations were calculated. The free atom is in each method's lowest state, which needn't be the real atom's.", "search": "The learned potentials PET-MAD-S v1.6.0 and PET-OMat-S v1.0.0 (with D3) and a third one relaxed 450 random, grown and altered starts, and any that split or came within 4.3 Å of its periodic image was dropped. r²SCAN+rVV10 at 450 eV on a 1×1 k-mesh shifted off Γ began to relax 21 of their low structures, and went on with 6, of which 3 had the full settings. A potential also chose some of the relaxations' steps, but every structure here ends on DFT's own forces (at most 0.06 eV/Å, or 0.08 in the other relaxed methods).", "definitions": "A cluster is heaped if an atom sits on top of others, or stands over 1.2 Å above one and clearly further from the slab, so an upright one counts. Any other is called flat, and can be tilted, puckered or even three-dimensional. Either may be a saddle. One under which a bond of the slab has parted counts apart, as reacted. Reactions, alloying and defects weren't searched for. But for their difference, the energies are of the lower of flat and heaped, and a positive binding is a gain.", "known_errors": "This method missed our own marks against measurements. In r²SCAN+rVV10, dimers' binding on metals had a median error of 47% (0.09 eV; always guessing the measured median gives 34%), too strong in 6 of 14, with the right sign in 10 of 11 changes over 0.1 eV. Lone atoms' binding, nearly all on metals, had a median error of 26% (0.53 eV; always guessing the measured median gives 15%), too strong in 21 of 26, with the right sign in 48 of 62 changes over 0.1 eV. Whether the flat cluster of six is the lower gave the observed wetting in 50 of 59 pairs, and wrongly said 'wets' in 9 and 'does not wet' in 0, while guessing that metals alone are wetted gets 50. No nitride, silica or passivated face was among these. A search of twice the effort from another seed, on 25 random pairs of this sort, ended over 0.1 eV lower for 8 of 129 structures and as much higher for 1 (by at most 1.2 eV, or 11% of that one's binding against free atoms). It found 6 forms that the first hadn't, and missed 3. With a denser mesh (and a metal one layer thicker) or a wider sheet, the binding per atom of 12 clusters of four against free atoms moved by at most 0.09 eV (2%). Heaped less flat moved by at most 0.11 eV (10% of its mean size), but for one case whose new search missed the lowest heap, by 2.0 eV.", "doubts": ["Some of these results are doubtful; see the notes after them."], "energies_eV": {"heaped less flat, for the whole cluster (positive if flat is lower)": {"r²SCAN+rVV10": -0.01, "rev-vdW-DF2": 0.03, "HSE06+D3(BJ)": 0.13}, "binding per atom, against lone adatoms": {"r²SCAN+rVV10": 2.48, "PBEsol": 2.79, "rev-vdW-DF2": 2.74, "HSE06+D3(BJ)": 2.37}, "binding of the last atom, against a lone adatom": {"r²SCAN+rVV10": 3.87, "rev-vdW-DF2": 4.15}, "energy per atom over the bulk metal": {"r²SCAN+rVV10": 3.5, "PBEsol": 3.46, "rev-vdW-DF2": 3.3}, "binding per atom, against free atoms": {"r²SCAN+rVV10": 4.86, "PBEsol": 5.68, "rev-vdW-DF2": 5.43, "HSE06+D3(BJ)": 4.71}, "binding against two clusters, of 2 and 2 atoms": {"r²SCAN+rVV10": 4.66, "rev-vdW-DF2": 5.05, "HSE06+D3(BJ)": 4.63}}, "agreement_on_the_sign": {"heaped less flat, for the whole cluster (positive if flat is lower)": "too close to tell, as a value is within 0.05 eV of zero", "binding per atom, against lone adatoms": "all 4 methods agree"}, "changes_of_form": ["In PBEsol the flat cluster reacted with the surface."], "reacted_over_the_lowest_intact_in_r²SCAN+rVV10_eV": -1.66, "structures_in_r²SCAN+rVV10": {"surface_cell_ang": [[11.87, 0.0], [-4.94, 11.03]], "flat": {"shape": "planar", "raised_atoms": 0, "distances_between_neighbours_ang": [2.32, 2.34, 2.35, 2.41, 2.78], "each_atom's_nearest_in_the_slab_ang": ["O 2.14", "O 2.17", "O 2.21", "O 2.14, O 2.15"], "heights_over_the_clean_slab's_highest_atom_but_H_ang": [0.91, 1.2, 0.85, 0.56], "largest_move_of_a_slab_atom_but_H_ang": 1.54, "bader_charge_e": 0.65, "atoms'_Hirshfeld_moments_muB": [0.1, -0.1, -0.6, 0.6], "moment_of_the_cell_muB": 0.0, "highest_filled_and_lowest_empty_level_on_the_mesh_from_the_vacuum_eV": [-3.82, -3.06], "binding_within_the_cluster_lifted_off_and_frozen_eV": 12.95, "binding_of_that_frozen_cluster_to_the_slab_eV": 6.46, "distance_to_its_periodic_image_ang": 9.3, "atoms_from_its_middle_ang": ["W 1.06 -0.89 0.03", "W 1.16 1.43 0.32", "W -1.21 -1.46 -0.03", "W -1.01 0.92 -0.32"], "nearest_slab_atoms_ang": ["O -0.80 1.18 -2.43", "O 2.59 -2.16 -0.76", "O -2.51 2.32 -0.98", "O 2.03 2.30 -1.46", "O -1.65 -2.60 -1.88", "H 2.55 3.15 -1.16", "H 3.46 -2.19 -0.35", "Hf -0.29 -0.90 -2.62", "H -3.86 -0.98 -0.88", "H -3.08 2.83 -0.41", "O 1.71 -0.29 -2.95", "Hf 0.16 3.12 -2.43", "Hf -2.85 1.59 -2.94", "O 0.82 -2.74 -2.77"]}, "heaped": {"shape": "three-dimensional", "raised_atoms": 1, "distances_between_neighbours_ang": [2.29, 2.39, 2.39, 2.51, 2.54, 2.97], "each_atom's_nearest_in_the_slab_ang": ["O 2.15, O 2.33", "O 2.14, O 2.35", "H 3.52", "O 2.12"], "heights_over_the_clean_slab's_highest_atom_but_H_ang": [0.67, 0.68, 2.56, 0.89], "largest_move_of_a_slab_atom_but_H_ang": 0.42, "bader_charge_e": 0.82, "atoms'_Hirshfeld_moments_muB": [0.4, 0.4, 0.2, 0.6], "moment_of_the_cell_muB": 2.0, "highest_filled_and_lowest_empty_level_on_the_mesh_from_the_vacuum_eV": [-3.52, -2.87], "binding_within_the_cluster_lifted_off_and_frozen_eV": 12.54, "binding_of_that_frozen_cluster_to_the_slab_eV": 6.88, "distance_to_its_periodic_image_ang": 9.5, "atoms_from_its_middle_ang": ["W 1.50 0.42 -0.53", "W -0.90 -1.33 -0.52", "W 0.32 -0.14 1.36", "W -0.92 1.05 -0.31"], "nearest_slab_atoms_ang": ["O -0.82 1.54 -2.37", "O -2.67 -2.43 -0.99", "O 3.38 1.32 -1.06", "O 2.31 -1.36 -1.81", "O -0.58 -2.62 -2.46", "H 2.03 -1.97 -1.11", "O 1.64 1.07 -3.02", "H -3.43 -2.12 -0.49", "Hf 0.30 -0.57 -2.78", "H 4.16 1.25 -0.50", "H -3.03 3.13 -1.46", "Hf -2.60 -2.05 -3.12", "O -3.54 2.34 -1.82"]}, "reacted": {"shape": "planar", "distances_between_neighbours_ang": [2.36, 2.36, 2.36, 2.36, 2.79], "each_atom's_nearest_in_the_slab_ang": ["O 2.13", "O 2.15", "H 1.95, O 1.97, O 2.12", "H 1.88, O 2.16"], "heights_over_the_clean_slab's_highest_atom_but_H_ang": [0.87, 1.15, 0.5, 0.85], "slab_bonds_parted": {"H–O": 1}, "largest_move_of_a_slab_atom_but_H_ang": 1.1, "bader_charge_e": 1.58, "atoms'_Hirshfeld_moments_muB": [0.0, 0.0, 0.0, 0.0], "moment_of_the_cell_muB": 0.0, "highest_filled_and_lowest_empty_level_on_the_mesh_from_the_vacuum_eV": [-3.79, -2.91], "distance_to_its_periodic_image_ang": 9.3, "atoms_from_its_middle_ang": ["W 1.09 -0.88 0.02", "W 1.15 1.45 0.31", "W -1.05 0.88 -0.34", "W -1.20 -1.45 0.01"], "nearest_slab_atoms_ang": ["H -1.79 -0.09 1.18", "O -2.60 1.96 -0.89", "O -0.62 1.18 -2.39", "O 2.69 -2.08 -0.73", "O 2.11 2.29 -1.42", "O -1.49 -2.55 -1.82", "H 2.65 3.14 -1.12", "H 3.55 -2.10 -0.30", "H -3.75 -0.86 -0.90", "Hf -0.17 -0.89 -2.64", "Hf -2.75 1.63 -2.82", "O 1.83 -0.27 -2.92", "Hf 0.29 3.14 -2.43", "O 0.94 -2.72 -2.76"]}}, "states_in_HSE06+D3(BJ)": {"flat": {"moment_of_the_cell_muB": 0.0, "highest_filled_and_lowest_empty_level_on_the_mesh_from_the_vacuum_eV": [-3.88, -2.78]}, "heaped": {"moment_of_the_cell_muB": 2.0, "highest_filled_and_lowest_empty_level_on_the_mesh_from_the_vacuum_eV": [-3.58, -2.53]}, "clean slab": {"band_edges_from_the_vacuum_on_a_2x2_mesh_through_Gamma_eV": [-7.74, -1.76]}, "D3's_part_of_heaped_less_flat_which_can_jump_with_coordination_eV": 0.34}, "lone_adatom": {"binding_against_the_free_atom_eV": {"r²SCAN+rVV10": 2.37, "PBEsol": 2.89, "rev-vdW-DF2": 2.69, "HSE06+D3(BJ)": 2.33}, "in_r²SCAN+rVV10": {"each_atom's_nearest_in_the_slab_ang": ["O 2.07, O 2.08, O 2.20"], "heights_over_the_clean_slab's_highest_atom_but_H_ang": [0.13], "largest_move_of_a_slab_atom_but_H_ang": 0.37, "bader_charge_e": 0.51, "atoms'_Hirshfeld_moments_muB": [1.7], "moment_of_the_cell_muB": 2.0, "highest_filled_and_lowest_empty_level_on_the_mesh_from_the_vacuum_eV": [-3.75, -2.5]}}, "free_atom's_unpaired_electrons": {"r²SCAN+rVV10": 6.0, "PBEsol": 6.0, "rev-vdW-DF2": 6.0, "HSE06+D3(BJ)": 6.0}, "bulk_metal_cohesive_energy_eV": {"r²SCAN+rVV10": 8.35, "PBEsol": 9.14, "rev-vdW-DF2": 8.73}, "clean_slab_in_r²SCAN+rVV10": {"band_edges_from_the_vacuum_on_a_2x2_mesh_through_Gamma_eV": [-7.01, -2.15]}, "other_runs": "Those of the lone adatom, the clean slab and the other references are in this pair's record of two atoms, and each smaller cluster's in its own.", "notes_on_the_results": {"doubts": ["With 1, 2, 3 and 4 W a reacted structure lies lower in r²SCAN+rVV10, so the intact ones that the energies use are only metastable.", "The program questioned the state or energy of the heaped cluster in HSE06+D3(BJ) (dispersion_reference_change)."]}, "run_times": ["relaxations with a learned potential, and not DFT, 5 runs (130 atoms): 1 to 28 s each on one shared H100.", "search for a cluster's structures on the learned potential PET-MAD-S v1.6.0 (130 atoms): 1,519 s on 8 vCPUs (AMD EPYC).", "search for a cluster's structures on the learned potential PET-OMat-S v1.0.0 (130 atoms): 901 s on 8 vCPUs (AMD EPYC).", "r²SCAN+rVV10 points of a first look at a cluster, in the DFT code, 11 runs (130 atoms): 862 to 1,900 s each on 8 vCPUs (AMD EPYC, AMD EPYC 9755, Intel Xeon).", "r²SCAN+rVV10 points of a first look at a cluster (first steps chosen on PET-OMat-S v1.0.0, corrected to them), in the DFT code (130 atoms): 1,099 s on 16 vCPUs (Intel Xeon).", "r²SCAN+rVV10 points of a first look at a cluster (first steps chosen on PET-MAD-S v1.6.0, corrected to them), in the DFT code, 2 runs (130 atoms): 1,228 to 2,564 s each on 8 vCPUs (AMD EPYC, AMD EPYC 9755).", "r²SCAN+rVV10 points of a first look at a cluster (first steps chosen on PET-OMat-S v1.0.0, corrected to them), in the DFT code, 5 runs (130 atoms): 1,419 to 1,910 s each on 8 vCPUs (AMD EPYC 9755).", "r²SCAN+rVV10 points of a first look at a cluster (first steps chosen on PET-MAD-S v1.6.0, corrected to them), in the DFT code, 2 runs (130 atoms): 885 to 2,141 s each on 16 vCPUs (Intel Xeon).", "r²SCAN+rVV10 points that relax a cluster, in the DFT code, 3 runs (130 atoms): 332 to 441 s each on 8 vCPUs (AMD EPYC).", "r²SCAN+rVV10 points that relax a cluster (first steps chosen on PET-OMat-S v1.0.0, corrected to them), in the DFT code, 2 runs (130 atoms): 1,148 to 1,817 s each on 8 vCPUs (AMD EPYC 9755, Intel Xeon).", "r²SCAN+rVV10 points that relax a cluster (first steps chosen on PET-MAD-S v1.6.0, corrected to them), in the DFT code (130 atoms): 677 s on 8 vCPUs (AMD EPYC).", "r²SCAN+rVV10 points that relax a cluster, with the search for lower states, in the DFT code, 3 runs (130 atoms): 1,950 to 6,492 s each on 16 vCPUs (AMD EPYC, Intel Xeon).", "PBEsol points that relax a cluster, with the search for lower states, in the DFT code, 3 runs (130 atoms): 565 to 2,226 s each on 16 vCPUs (AMD EPYC, Intel Xeon).", "rev-vdW-DF2 points that relax a cluster, with the search for lower states, in the DFT code, 2 runs (130 atoms): 1,184 to 1,728 s each on 16 vCPUs (AMD EPYC, Intel Xeon).", "HSE06+D3(BJ) single point, with no result as it ran out of memory, 2 runs: 3,348 to 3,479 s each on 32 vCPUs (AMD EPYC).", "HSE06+D3(BJ) single point of a cluster on its slab, with the search for lower states, in the DFT code, 2 runs (130 atoms): 162 to 168 s each on one H100.", "r²SCAN+rVV10 single points of a cluster lifted off its slab, with the search for lower states, in the DFT code, 2 runs (4 atoms): 640 to 684 s each on 8 vCPUs (Intel Xeon)."]}